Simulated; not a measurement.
{"formula": "FrMgSbTe3", "space_group": "P2_1/m", "property": "orbital make-up of the electronic states", "method": {"name": "r²SCAN+rVV10, with Löwdin's projections of the states", "program": "our DFT code", "known_error": "In our tests on 61 crystals, our DFT code and VASP agreed within 0.05 eV on a centre and 1 point on a share nine times in ten, but another choice of orbitals often changes a share by 10 to 60% of itself, and typically moves a centre by 0.1 eV, or by 0.3 for an early metal's d and 0.7 for a metal's p."}, "notes": ["Our DFT code projects the states on free atoms' orbitals, made orthogonal by Löwdin's method, and our own script averages over energy, so counts and shares are approximate.", "A shell's centre is the mean energy of the middle 80% of its filled states, over all its element's atoms, and its marks are the means around their 10% and 90% points. Its count includes its share of the bonds, so a formally empty shell has one too.", "Energies are from the valence-band top, and states are counted down to −17 eV. A shell may have gaps between its marks, so its centre is a mean and needn't be a level. Weight in a distant band can pull a mark far out, and the centre too.", "The shares of the highest filled and the lowest empty state are means over any states that are degenerate with them. Those within 0.3 eV can differ, since a flatter band nearby can outweigh that state.", "The rest of the states lies in shells that aren't named, such as most elements' outer s, or in no orbital, as between the atoms. Most metals' empty p shells aren't projected on, so their neighbours' counts and shares take in part of that weight.", "These states are calculated without spin–orbit coupling, which would split Sb 5p and Te 5p.", "The remaining notes are on the crystal's structure and ground state.", "Nearly all the compounds of Fr from which the hull is built are copies of like elements' compounds, so a missing competing phase is likelier than usual.", "The gap in r²SCAN+rVV10 is typically 20 to 30% too narrow, by our tests.", "With spin–orbit coupling a gap in r²SCAN+rVV10 is usually too narrow, so it needn't be nearer the real one than the gap without."], "values": {"filled_shells": {"Sb 5s": {"electrons_per_atom": 1.9, "centre_eV": -8.29, "lower_mark_eV": -11.8, "upper_mark_eV": -1.2}, "Sb 5p": {"electrons_per_atom": 2.7, "centre_eV": null, "lower_mark_eV": null, "upper_mark_eV": -1.8}, "Te 5s": {"electrons_per_atom": 1.9, "centre_eV": -10.43, "lower_mark_eV": -11.4, "upper_mark_eV": -7.5}, "Te 5p": {"electrons_per_atom": 4.8, "centre_eV": -1.79, "lower_mark_eV": -4.0, "upper_mark_eV": -0.6}}, "shares_within_0.3_eV_of_the_valence_band_top_percent": {"Te 5p": 80, "Sb 5s": 13, "Sb 5p": 2, "the rest": 4}, "shares_within_0.3_eV_of_the_conduction_band_bottom_percent": {"Sb 5p": 55, "Te 5p": 25, "Te 5s": 9, "the rest": 10}, "shares_of_the_highest_filled_state_percent": {"Te 5p": 82, "Sb 5s": 13, "Sb 5p": 2, "the rest": 3}, "shares_of_the_lowest_empty_state_percent": {"Sb 5p": 58, "Te 5p": 18, "Te 5s": 11, "the rest": 13}}, "structure": {"cell": {"a": 10.221, "b": 4.522, "c": 11.079, "beta": 111.22}, "sites": [["Fr", "2e", 0.2195, 0.25, 0.2542], ["Mg", "2e", 0.0867, 0.25, 0.616], ["Sb", "2e", 0.6698, 0.25, 0.1205], ["Te", "2e", 0.1238, 0.25, 0.8786], ["Te", "2e", 0.5262, 0.25, 0.8467], ["Te", "2e", 0.7968, 0.25, 0.4566]], "relaxed_in": "r²SCAN+rVV10", "starting_structure": "a guess, made by putting other elements into another crystal's structure, with its cell estimated from like compounds, by learned potentials and a fit to DFT's volumes"}, "ground_state": {"method": "r²SCAN+rVV10", "program": "our DFT code", "energy_above_hull_meV_per_atom": 17, "magnetic_order": "none"}, "notes_on_the_results": {"notes": ["Part of Sb 5p lies far down, among the s bands, which pull its lower mark down to −8.6 eV, and can pull its centre too, which comes out at −3.44 eV, so neither is given as a value."]}, "run_times": {"this_property": ["Our DFT code, r²SCAN+rVV10 single point with density of states (12 atoms, 54 k-points, 432-point k-mesh for the density of states): 81 s on 16 vCPUs (Intel Xeon)."]}}